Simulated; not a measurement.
{"film": "amorphous Ga–Zn oxide (Ga:Zn = 5:1)", "defect": "one added O", "series": "Added O atoms in amorphous Ga–Zn oxide (Ga:Zn = 5:1), from site to site", "method": "Plane-wave PAW DFT in our DFT code, at the one k-point (¼, ¼, ¼) and at the film's own fixed lattice. r²SCAN found the structures, with the middle of a smooth cutoff at 330 eV in the searches and then at 540 eV. HSE06, DD-PBE0 and HISS are single points at those structures, at 510 eV. DD-PBE0 has 1/ε∞ = 0.309 of exact exchange, by the film's calculated ε∞, and HISS is a double range-separated hybrid. An even number of electrons was relaxed without spin, and then tested for a lower magnetic state in r²SCAN, but in the hybrids only at a peroxide's saddles with a narrow gap. \"HSE06, relaxed\" is no single point, but has each structure converged again in HSE06. At each charge DFT relaxed starting structures about the site. Where a first round of those gave a form of the wanted sort, with an even number of electrons, a learned potential proposed more. The lowest form of that sort was taken, which needn't be the lowest in the cell. Where hops were searched, it then settled, step by step, into any lower minimum that it reaches with its charge kept, either over less than 0.2 eV or, if that minimum is no hop away, by a way no higher than its lowest hop. The film wasn't annealed about it. At −2 the added O is an oxide ion like the rest, and is taken to be the one that is left over when all O are matched to the perfect film's sites by the least movement. At 0 two O are bonded, as a peroxide. The first starts lay within about 3.5 Å of the chosen O, and were followed wherever they relaxed to. The charge −1, which has one hole within 4.2 Å of the added O, was searched from their forms. A single hole counts as trapped if two atoms have at least 0.45 of its spin in r²SCAN, by Hirshfeld's moments. r²SCAN tends to spread a hole, and to distort the film too little about it. It may find none where a hybrid would, and the hybrids' single points may bind one too weakly. That, or a missed form, would make the correlation energy U too low. So a hole was also relaxed in HSE06 directly, with the metals pushed back from one O near the defect, and the spin set there. It began from r²SCAN's lowest minimum, or from the form with no hole, and r²SCAN's starts may include its result. In \"HSE06, relaxed\", levels and comparisons between sites take the lower of the two forms, unless that hole went over 4.2 Å away. Where it's over 0.1 eV the lower, those comparisons leave out the other methods' values that involve this charge, as a film's means always do. They leave out those values in every method where HSE06's hole didn't stay at the defect, and r²SCAN's lies over 0.2 eV above one that spread or went elsewhere. A hop moves the defect by over 1.5 Å, or changes which anions are bonded to each other. It keeps its charge all the way, and in r²SCAN has a barrier back of at least 0.15 eV. Ways on which the charge leaves for a band weren't aimed at, and don't count. An oxide ion often moves by pushing on the next, so any O within 3 Å of it may make that move. But where the spare's own place moves no more than 1.5 Å, it's called a rearrangement, and isn't ranked among the ion's hops. A peroxide's paths were searched without spin, so a lower one on which its two holes part would be missed. A hop's barrier is r²SCAN's highest saddle over the start, with no zero-point energy or correction for images. Where it has several, those within 0.1 eV of that one were tested too, and some lower ones, as where its prefactor is large. So was every saddle at which a peroxide's bond is over 1.6 Å long, or shared with a third O, as the hybrids raise those. Its rate adds the waiting time over any of them that lengthens the wait by a quarter or more in some method. An untested one may still be the slowest. A rate is along that one way, and counts no time in any minimum but the start. A hop's end may fall further. A single hop may be undone, so these aren't the activation energies of diffusion. Climbing-image nudged elastic bands (NEBs) ran towards the likeliest neighbouring minima. A saddle was sought at each hump, and any that converged was relaxed down both sides, until saddles, or NEBs with no hump, joined the two ends, or a few rounds had run. The lowest hops found are given, with each sort of end in turn. Rates are from harmonic transition-state theory with quantum modes and no thermal expansion, times Skodje and Truhlar's tunnelling factor for a parabolic barrier. A prefactor is one saddle's rate divided by exp(−barrier/kT), so it includes the zero-point energy, which the barrier leaves out. Every method's rate has r²SCAN's prefactor, in which any other mode within 15 cm⁻¹ of zero counts as 15. The modes are the whole cell's, at the lower cutoff. Structures and charges are r²SCAN's. A way that was still unjoined after a few rounds of NEBs was dropped, unless those put it under every joined hop, in which case more were run. In, Ga and Zn count as bonded to O, F or N within 2.65, 2.35 and 2.5 Å, and to Cl within 0.35 more. Two anions are bonded within 2.1 Å, or 2.3 with Cl. A metal's count of O leaves out an added O₂. Its bond to O is broken or made if it passes that length by 0.15 Å on both sides.", "film's_making": "The film is modelled by 8 cubic, periodic and stoichiometric cells of 174 atoms, with no surface and no hydrogen of their own. A learned potential cooled each from a melt, at 10 K/ps from 1,900 to 700 K, at no pressure. r²SCAN relaxed the cells to zero pressure, though a cube keeps a shear stress of about 1 GPa, and aged them: it put a vacancy (neutral, and +2) or a proton at each O, or a hydride beside each metal atom, relaxed, undid that and relaxed again, and kept any form that was over 0.04 eV lower with no O–O or metal–metal bond. A wider search can still find lower ones. A sputtered or ALD film isn't made so, and its structure may differ.", "known_errors": "At 14 sites of seven such defects in two compositions, r²SCAN's search was repeated with about twice the starts and paths. Two, of F and Cl in an O's place, found lower starts and hadn't ended. Of the others' 14 lowest barriers, eight stayed within 0.05 eV, and six fell, by 3 to 23%, so a lower hop is often missed. Converged again in cells four times as large, in r²SCAN at the lower cutoff, 13 barriers moved by 0.06 eV (root mean square; 4% of their mean), and one of them by about 20%. Another, which moves 26 atoms, didn't converge there. At the same structures, 94 r²SCAN barriers, none of them O₂'s, differed in VASP by 0.05 eV (root mean square; 4% of their mean), and the oxide ion's by 9%. Against the RPA at the same structures, 131 barriers of F, Cl, N₂ and the oxide ion differed by 8% in r²SCAN, 4% in HSE06, 5% in DD-PBE0 and 14% in HISS (root mean squares, over their mean of 1.3 eV). But 31 of a peroxide were on average 5% under the RPA's in r²SCAN, and 28% over it in HSE06, 33% in DD-PBE0 and 55% in HISS. These defects' prefactors weren't tested, and nor was the harmonic approximation.", "lab_check": "We know of no measured barrier or rate that is surely this defect's, so these values are unchecked.", "cell": {"atoms": "Ga60 Zn12 O102", "side_Å": 12.78, "film's_density_g/cm³": 5.2}, "site": "cell 6, site 113, an O that was chosen at random, apart from its cell's others, though its defect then led to a lower form of the cell", "charges": [{"charge": "−2", "start": {"it_is": "an oxide ion", "its_anions": [{"atom": "O", "its_metals_(and_how_many_O_each_has)": "Ga at 1.84 Å (4 O), Ga at 1.87 Å (5 O), Ga at 2.06 Å (5 O)", "Bader_charge_e": -1.32}]}, "other_charges'_lowest_forms,_with_electrons_at_the_conduction_edge": {"0": {"away_Å": 4.8, "over_this_start,_with_that_move_but_no_barrier_eV": {"r²SCAN": 3.63, "HSE06": 4.08, "DD-PBE0": 5.16, "HISS": 4.89, "HSE06, relaxed": 4.1}}, "−1": {"away_Å": 0.2, "over_this_start,_with_that_move_but_no_barrier_eV": {"r²SCAN": 1.9, "HSE06": 2.47, "DD-PBE0": 3.1, "HISS": 3.11, "HSE06, relaxed": 2.43}}}, "search": "22 relaxations at neighbouring places, 19 NEBs and 23 saddles, some of which may be the same", "hops": [{"hop": "the spare oxide ion moves on", "the_spare's_place_moves,_whichever_O_takes_it,_by_Å": 4.62, "saddles_on_the_way": 3, "film's_change": {"furthest_move": "O by 2.79 Å", "move_over_0.5_Å": "6 O and 1 Ga", "bonds_broken": "4 Ga–O and 1 Zn–O", "bonds_made": "3 Ga–O and 1 Zn–O"}, "saddle": {"its_unstable_mode_moves_most": "O", "moving_O's_metals": "Ga at 1.86 Å (5 O), Ga at 1.91 Å (5 O)", "atoms_within_3.5_Å_of_the_moving_O_xyz": "O 0.00 0.00 0.00; Ga -0.75 1.54 -0.73; Ga 0.46 0.84 1.65; O -0.43 2.33 0.92; O 0.04 -0.79 2.50; O -2.01 0.59 -1.77; Ga -1.47 -1.59 1.78; O 2.34 1.18 1.45; O 0.27 2.05 -2.27; Zn 2.07 1.16 -2.03; O 0.72 -0.54 -3.08; Ga 0.87 -2.18 -2.27; Ga -3.09 -0.70 -1.03; O 1.56 -2.87 -0.67; O -0.83 -2.77 -1.71; O 3.19 -0.33 -1.27", "imaginary_wavenumber_cm⁻¹": 133}, "end": {"it_is": "an oxide ion", "its_anions": [{"atom": "O", "its_metals_(and_how_many_O_each_has)": "Ga at 1.85 Å (4 O), Ga at 1.93 Å (4 O), Ga at 1.96 Å (5 O)", "Bader_charge_e": -1.32}]}, "end_over_the_start_eV": {"r²SCAN": 0.53, "HSE06": 0.62, "DD-PBE0": 0.7, "HISS": 0.86, "HSE06, relaxed": 0.63}, "barrier_eV": {"r²SCAN": 1.52, "HSE06": 1.7, "DD-PBE0": 1.84, "HISS": 2.08, "HSE06, relaxed": 1.7}, "barrier's_range_across_methods": {"eV": 0.56, "percent_of_their_mean": 32}, "zero-point_change_eV": -0.09, "rates": {"100 °C": {"prefactor_THz": 10.0, "log10_of_the_rate_per_second": {"r²SCAN": -7.5, "HSE06": -9.9, "DD-PBE0": -11.8, "HISS": -15.1, "HSE06, relaxed": -9.9}, "range_in_decades": 7.5}, "250 °C": {"prefactor_THz": 6.1, "log10_of_the_rate_per_second": {"r²SCAN": -1.9, "HSE06": -3.6, "DD-PBE0": -4.9, "HISS": -7.3, "HSE06, relaxed": -3.6}, "range_in_decades": 5.4}, "400 °C": {"prefactor_THz": 4.8, "log10_of_the_rate_per_second": {"r²SCAN": 1.3, "HSE06": 0.0, "DD-PBE0": -1.1, "HISS": -2.9, "HSE06, relaxed": 0.0}, "range_in_decades": 4.2}}}, {"hop": "the spare oxide ion moves on", "the_spare's_place_moves,_whichever_O_takes_it,_by_Å": 1.81, "saddles_on_the_way": 1, "film's_change": {"furthest_move": "O by 1.81 Å", "move_over_0.5_Å": "4 O", "bonds_broken": "3 Ga–O", "bonds_made": "1 Ga–O and 1 Zn–O"}, "saddle": {"its_unstable_mode_moves_most": "O", "moving_O's_metals": "Ga at 1.90 Å (5 O), Ga at 1.92 Å (5 O), Ga at 2.34 Å (5 O)", "atoms_within_3.5_Å_of_the_moving_O_xyz": "O 0.00 0.00 0.00; Ga -0.61 -1.29 -1.25; Ga 1.31 0.89 -1.08; Ga -1.82 1.33 -0.62; O 0.85 -0.50 -2.22; O -0.93 2.32 0.75; O -2.30 -0.36 -1.19; Ga 0.83 -2.14 1.32; O 2.14 1.59 0.48; O -0.69 -2.62 0.21; O -0.22 -1.37 2.70; Ga 0.88 2.96 0.63; O 0.87 2.75 -1.37; O 2.50 -1.33 1.55; Ga 3.21 0.33 1.21", "imaginary_wavenumber_cm⁻¹": 199}, "end": {"it_is": "an oxide ion", "its_anions": [{"atom": "O", "its_metals_(and_how_many_O_each_has)": "Ga at 1.91 Å (5 O), Ga at 1.91 Å (5 O), Ga at 1.92 Å (5 O)", "Bader_charge_e": -1.32}]}, "end_over_the_start_eV": {"r²SCAN": 1.36, "HSE06": 1.38, "DD-PBE0": 1.4, "HISS": 1.45, "HSE06, relaxed": 1.38}, "barrier_eV": {"r²SCAN": 1.57, "HSE06": 1.6, "DD-PBE0": 1.64, "HISS": 1.7, "HSE06, relaxed": 1.6}, "barrier's_range_across_methods": {"eV": 0.13, "percent_of_their_mean": 8}, "zero-point_change_eV": -0.02, "rates": {"100 °C": {"prefactor_THz": 5.4, "log10_of_the_rate_per_second": {"r²SCAN": -8.4, "HSE06": -8.9, "DD-PBE0": -9.4, "HISS": -10.2, "HSE06, relaxed": -8.9}, "range_in_decades": 1.8}, "250 °C": {"prefactor_THz": 5.1, "log10_of_the_rate_per_second": {"r²SCAN": -2.4, "HSE06": -2.7, "DD-PBE0": -3.1, "HISS": -3.7, "HSE06, relaxed": -2.7}, "range_in_decades": 1.3}, "400 °C": {"prefactor_THz": 5.0, "log10_of_the_rate_per_second": {"r²SCAN": 1.0, "HSE06": 0.7, "DD-PBE0": 0.4, "HISS": 0.0, "HSE06, relaxed": 0.7}, "range_in_decades": 1.0}}}], "barriers_of_the_other_hops_that_were_found,_in_r²SCAN_at_the_lower_cutoff_eV": [1.61, 1.77, 2.19]}, {"charge": "0", "start": {"it_is": "a peroxide ion", "bonds": ["O–O at 1.450 Å"], "its_anions": [{"atom": "O", "its_metals_(and_how_many_O_each_has)": "Ga at 1.87 Å (4 O), Ga at 2.00 Å (5 O)", "Bader_charge_e": -0.73}, {"atom": "O", "its_metals_(and_how_many_O_each_has)": "Ga at 2.00 Å (6 O), Ga at 2.07 Å (6 O)", "Bader_charge_e": -0.7}]}, "other_charges'_lowest_forms,_with_electrons_at_the_conduction_edge": {"−1": {"away_Å": 4.8, "over_this_start,_with_that_move_but_no_barrier_eV": {"r²SCAN": -1.73, "HSE06": -1.61, "DD-PBE0": -2.06, "HISS": -1.79, "HSE06, relaxed": -1.68}}, "−2": {"away_Å": 4.8, "over_this_start,_with_that_move_but_no_barrier_eV": {"r²SCAN": -3.63, "HSE06": -4.08, "DD-PBE0": -5.16, "HISS": -4.89, "HSE06, relaxed": -4.1}}}, "search": "36 relaxations at neighbouring places, 16 NEBs and 18 saddles, some of which may be the same", "hops": [{"hop": "the O–O bond passes to another pair of O", "saddles_on_the_way": 1, "film's_change": {"furthest_move": "O by 1.67 Å", "move_over_0.5_Å": "1 O and 1 Ga", "bonds_broken": "1 Ga–O", "bonds_made": "2 Ga–O and 2 Zn–O"}, "saddle": {"its_unstable_mode_moves_most": "O", "bonds": ["O–O at 1.944 Å", "O–O at 1.849 Å"], "its_anions": [{"atom": "O", "its_metals_(and_how_many_O_each_has)": "Ga at 1.97 Å (5 O), Ga at 2.00 Å (5 O)", "Bader_charge_e": -0.72}, {"atom": "O", "its_metals_(and_how_many_O_each_has)": "Ga at 1.87 Å (4 O), Ga at 1.93 Å (6 O), Zn at 2.29 Å (4 O)", "Bader_charge_e": -1.06}, {"atom": "O", "its_metals_(and_how_many_O_each_has)": "Ga at 1.94 Å (5 O), Ga at 2.01 Å (6 O), Ga at 2.17 Å (6 O)", "Bader_charge_e": -1.0}], "moving_O's_metals": "Ga at 1.97 Å (5 O), Ga at 2.00 Å (5 O)", "atoms_within_3.5_Å_of_the_moving_O_xyz": "O 0.00 0.00 0.00; O 0.60 0.36 1.71; O -1.12 -0.86 -1.34; Ga -1.32 0.43 1.40; Ga 1.71 0.29 -1.00; Ga -1.12 -2.16 0.00; O 0.49 -2.50 0.84; O 0.83 1.69 -1.95; O 2.59 -0.82 0.20; Ga 1.67 -1.33 1.80; O -2.08 -1.27 1.38; O -2.48 1.44 0.39; Zn -2.19 1.16 -1.54; O 1.43 -0.77 -2.70; Ga -0.41 -1.74 -2.91; O 2.66 2.05 0.77", "imaginary_wavenumber_cm⁻¹": 287}, "end": {"it_is": "a peroxide ion", "bonds": ["O–O at 1.460 Å"], "its_anions": [{"atom": "O", "its_metals_(and_how_many_O_each_has)": "Zn at 2.18 Å (4 O), Ga at 2.18 Å (5 O), Ga at 2.21 Å (5 O)", "Bader_charge_e": -0.68}, {"atom": "O", "its_metals_(and_how_many_O_each_has)": "Ga at 1.90 Å (4 O), Ga at 1.97 Å (6 O)", "Bader_charge_e": -0.73}]}, "end_over_the_start_eV": {"r²SCAN": 0.27, "HSE06": 0.35, "DD-PBE0": 0.41, "HISS": 0.52, "HSE06, relaxed": 0.36}, "barrier_eV": {"r²SCAN": 0.99, "HSE06": 1.49, "DD-PBE0": 1.67, "HISS": 2.01, "HSE06, relaxed": 1.49}, "barrier's_range_across_methods": {"eV": 1.02, "percent_of_their_mean": 67}, "zero-point_change_eV": -0.11, "rates": {"100 °C": {"prefactor_THz": 600.0, "log10_of_the_rate_per_second": {"r²SCAN": 1.4, "HSE06": -5.3, "DD-PBE0": -7.8, "HISS": -12.4, "HSE06, relaxed": -5.4}, "range_in_decades": 13.8}, "250 °C": {"prefactor_THz": 360.0, "log10_of_the_rate_per_second": {"r²SCAN": 5.0, "HSE06": 0.2, "DD-PBE0": -1.6, "HISS": -4.8, "HSE06, relaxed": 0.2}, "range_in_decades": 9.9}, "400 °C": {"prefactor_THz": 290.0, "log10_of_the_rate_per_second": {"r²SCAN": 7.1, "HSE06": 3.3, "DD-PBE0": 1.9, "HISS": -0.6, "HSE06, relaxed": 3.3}, "range_in_decades": 7.7}}}], "barriers_of_the_other_hops_that_were_found,_in_r²SCAN_at_the_lower_cutoff_eV": [1.02, 1.04, 1.2, 1.35, 1.75, 1.85], "notes": ["In r²SCAN, HSE06, DD-PBE0, HISS and relaxed HSE06, another charge's lowest form lies under the top of every hop that was found, so it may sooner change its charge in a film that has free electrons. Doing so in place may take more."]}], "note_on_the_runs": "A run of rough relaxations has up to four, with the time of all and the steps of the longest.", "run_times": ["rough r²SCAN relaxations of a search, in our DFT code, 36 runs (175 atoms): 259 to 2,079 s each on 4 vCPUs (AMD EPYC, Intel Xeon).", "rough r²SCAN bands, with their saddles and descents, in our DFT code, 82 runs (175 atoms): 234 to 7,448 s each on 4 vCPUs (AMD EPYC, Intel Xeon).", "r²SCAN saddle search and single point, in our DFT code, 3 runs (175 atoms): 202 to 460 s each on 8 vCPUs (AMD EPYC, Intel Xeon).", "single points in HSE06, DD-PBE0, HISS, with the search for lower states, in our DFT code, 6 runs (175 atoms): 40 to 53 s each on one H100.", "HSE06 saddle search and single point, in our DFT code, 3 runs (175 atoms): 26 to 31 s each on one H100.", "r²SCAN relaxation and single point, in our DFT code, 3 runs (175 atoms): 156 to 249 s each on 8 vCPUs (AMD EPYC, Intel Xeon).", "HSE06 relaxation and single point, in our DFT code, 3 runs (175 atoms): 23 to 24 s each on one H100.", "the whole cell's rough r²SCAN force constants, by finite differences, in our DFT code, 5 runs (175 atoms): 168 to 190 s each on one H100."]}